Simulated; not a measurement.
{"series": "Selective deposition: Ru(EtCp)₂ [bis(ethylcyclopentadienyl)ruthenium] on a layer of each inhibitor on a disordered RuO₂ layer on Ru(0001), with 3.8 OH per nm² (a model of ruthenium's native oxide)", "what_changes": "the inhibitor", "about": "These values are gathered from the members' own records, and the series may have further members that aren't given here. A pair of members is compared in the methods that have both. The methods disagree on it if two put it in opposite orders, each by more than any stated margin, and it's otherwise too close to tell if one is within that margin. Signs are counted likewise. A percentage is null where the mean size is within the margin. Agreement between methods doesn't show that they're right.", "quantities": [{"quantity": "the whole precursor's adsorption energy on the full layer, in eV", "methods_and_checks": ["Plane-wave PAW DFT on slabs in the DFT code. Learned potentials proposed the structures, r²SCAN+rVV10 converged them, and any other method is a single point on those. Energies have no zero-point terms. Each member has the fastest of its searched reactions, by transition-state theory at 250 °C and 10 Pa, so the sort can change along the series. A product can fall back until its by-product leaves, or until a further step uses it up, which is assumed to take a second. An H atom that splits off an arriving molecule on a metal is assumed not to return. The layer is one packing in a small periodic cell, on an ideal slab, and a missing molecule repeats in every cell. A real layer has a range of gaps, and boundaries and dirt, and can spread aside to make room. A co-reactant can also change it, as by hydrolysing a silane's remaining ligands. So these numbers don't say whether a real film grows. No barrier in a layer has been checked against a measurement. Forty cases on layers were searched again, from another seed and with twice the effort. In r²SCAN+rVV10, 76 bound states moved by 0.06 eV on average (5% of the binding), and three were lower by 0.2 to 0.9 eV. 126 reactions' tops moved by 0.15 eV (13% of their mean distance from the gas's level): 12 were lower by 0.2 to 1.3 eV, and 14 higher by 0.2 to 1.0. So the fastest rate at 250 °C moved over a hundredfold on 17 of 75 faces. Both searches share their potentials and their rules for sites, and can miss the same path. These are calculated steps on ideal slabs, and no forecast of whether or where a film grows, even where the methods agree. A rule that we built on such steps called 22 of 50 published cases of selective deposition rightly (44%), where always saying “no selectivity” gets 25."], "members": [{"member": "AcOH [acetic acid]", "r²SCAN+rVV10": -1.19, "rev-vdW-DF2": -0.93, "optB88-vdW": -1.36}, {"member": "EtOH [ethanol]", "r²SCAN+rVV10": -0.96, "rev-vdW-DF2": -0.82, "optB88-vdW": -1.16}, {"member": "Hacac [acetylacetone (enol)]", "r²SCAN+rVV10": -1.37, "rev-vdW-DF2": -1.14, "optB88-vdW": -1.61}, {"member": "SiMe₂(NMe₂)₂ [bis(dimethylamino)dimethylsilane]", "r²SCAN+rVV10": -0.83, "rev-vdW-DF2": -0.68, "optB88-vdW": -1.0}, {"member": "hexyne [3-hexyne]", "r²SCAN+rVV10": -1.2, "rev-vdW-DF2": -0.97, "optB88-vdW": -1.34}]}, {"quantity": "the energy of the fastest reaction's top on the full layer, from the reactants, in eV", "methods_and_checks": ["Plane-wave PAW DFT on slabs in the DFT code. Learned potentials proposed the structures, r²SCAN+rVV10 converged them, and any other method is a single point on those. Energies have no zero-point terms. Each member has the fastest of its searched reactions, by transition-state theory at 250 °C and 10 Pa, so the sort can change along the series. A product can fall back until its by-product leaves, or until a further step uses it up, which is assumed to take a second. An H atom that splits off an arriving molecule on a metal is assumed not to return. The layer is one packing in a small periodic cell, on an ideal slab, and a missing molecule repeats in every cell. A real layer has a range of gaps, and boundaries and dirt, and can spread aside to make room. A co-reactant can also change it, as by hydrolysing a silane's remaining ligands. So these numbers don't say whether a real film grows. No barrier in a layer has been checked against a measurement. Forty cases on layers were searched again, from another seed and with twice the effort. In r²SCAN+rVV10, 76 bound states moved by 0.06 eV on average (5% of the binding), and three were lower by 0.2 to 0.9 eV. 126 reactions' tops moved by 0.15 eV (13% of their mean distance from the gas's level): 12 were lower by 0.2 to 1.3 eV, and 14 higher by 0.2 to 1.0. So the fastest rate at 250 °C moved over a hundredfold on 17 of 75 faces. Both searches share their potentials and their rules for sites, and can miss the same path. These are calculated steps on ideal slabs, and no forecast of whether or where a film grows, even where the methods agree. A rule that we built on such steps called 22 of 50 published cases of selective deposition rightly (44%), where always saying “no selectivity” gets 25."], "members": [{"member": "AcOH [acetic acid]", "note": "Ru(EtCp)₂ → C₁₄H₁₇Ru* + H*, by C–H scission.", "r²SCAN+rVV10": 0.69, "rev-vdW-DF2": 0.99, "optB88-vdW": 0.59}, {"member": "EtOH [ethanol]", "note": "Ru(EtCp)₂ → C₁₄H₁₇Ru* + H*, by C–H scission. Somewhere on its path other bonds changed too, or an inhibitor was pushed up.", "r²SCAN+rVV10": 0.73, "rev-vdW-DF2": 1.33, "optB88-vdW": 1.03}, {"member": "Hacac [acetylacetone (enol)]", "note": "O–H* + Ru(EtCp)₂ → O–Ru(EtCp)* + EtCpH. Somewhere on its path other bonds changed too, or an inhibitor was pushed up.", "r²SCAN+rVV10": 2.39, "rev-vdW-DF2": 2.48, "optB88-vdW": 1.93}, {"member": "SiMe₂(NMe₂)₂ [bis(dimethylamino)dimethylsilane]", "note": "O–H* + Ru(EtCp)₂ → O–Ru(EtCp)* + EtCpH. Somewhere on its path other bonds changed too, or an inhibitor was pushed up.", "rev-vdW-DF2": 2.04, "optB88-vdW": 1.55}, {"member": "hexyne [3-hexyne]", "note": "Ru(EtCp)₂ → C₁₄H₁₇Ru* + H*, by C–H scission, with the H going to the face's O, and then H₂O leaves to the gas. Its top is a constrained structure, and no saddle. The path was still rising at its top, so the true one may be higher, unless that rise was only the springs' strain. Somewhere on its path other bonds changed too, or an inhibitor was pushed up.", "r²SCAN+rVV10": 0.02, "rev-vdW-DF2": 0.29, "optB88-vdW": -0.03}]}, {"quantity": "the whole precursor's adsorption energy on the layer with one molecule missing, in eV", "methods_and_checks": ["Plane-wave PAW DFT on slabs in the DFT code. Learned potentials proposed the structures, r²SCAN+rVV10 converged them, and any other method is a single point on those. Energies have no zero-point terms. Each member has the fastest of its searched reactions, by transition-state theory at 250 °C and 10 Pa, so the sort can change along the series. A product can fall back until its by-product leaves, or until a further step uses it up, which is assumed to take a second. An H atom that splits off an arriving molecule on a metal is assumed not to return. The layer is one packing in a small periodic cell, on an ideal slab, and a missing molecule repeats in every cell. A real layer has a range of gaps, and boundaries and dirt, and can spread aside to make room. A co-reactant can also change it, as by hydrolysing a silane's remaining ligands. So these numbers don't say whether a real film grows. No barrier in a layer has been checked against a measurement. Forty cases on layers were searched again, from another seed and with twice the effort. In r²SCAN+rVV10, 76 bound states moved by 0.06 eV on average (5% of the binding), and three were lower by 0.2 to 0.9 eV. 126 reactions' tops moved by 0.15 eV (13% of their mean distance from the gas's level): 12 were lower by 0.2 to 1.3 eV, and 14 higher by 0.2 to 1.0. So the fastest rate at 250 °C moved over a hundredfold on 17 of 75 faces. Both searches share their potentials and their rules for sites, and can miss the same path. These are calculated steps on ideal slabs, and no forecast of whether or where a film grows, even where the methods agree. A rule that we built on such steps called 22 of 50 published cases of selective deposition rightly (44%), where always saying “no selectivity” gets 25."], "members": [{"member": "AcOH [acetic acid]", "note": "The full layer's own pose binds less well without the missing molecule.", "r²SCAN+rVV10": -0.99, "rev-vdW-DF2": -0.77, "optB88-vdW": -1.13}, {"member": "EtOH [ethanol]", "r²SCAN+rVV10": -1.12, "rev-vdW-DF2": -0.97, "optB88-vdW": -1.34}, {"member": "Hacac [acetylacetone (enol)]", "r²SCAN+rVV10": -1.29, "rev-vdW-DF2": -1.11, "optB88-vdW": -1.54}, {"member": "SiMe₂(NMe₂)₂ [bis(dimethylamino)dimethylsilane]", "r²SCAN+rVV10": -0.87, "rev-vdW-DF2": -0.84, "optB88-vdW": -1.19}]}, {"quantity": "the energy of the fastest reaction's top on the layer with one molecule missing, from the reactants, in eV", "methods_and_checks": ["Plane-wave PAW DFT on slabs in the DFT code. Learned potentials proposed the structures, r²SCAN+rVV10 converged them, and any other method is a single point on those. Energies have no zero-point terms. Each member has the fastest of its searched reactions, by transition-state theory at 250 °C and 10 Pa, so the sort can change along the series. A product can fall back until its by-product leaves, or until a further step uses it up, which is assumed to take a second. An H atom that splits off an arriving molecule on a metal is assumed not to return. The layer is one packing in a small periodic cell, on an ideal slab, and a missing molecule repeats in every cell. A real layer has a range of gaps, and boundaries and dirt, and can spread aside to make room. A co-reactant can also change it, as by hydrolysing a silane's remaining ligands. So these numbers don't say whether a real film grows. No barrier in a layer has been checked against a measurement. Forty cases on layers were searched again, from another seed and with twice the effort. In r²SCAN+rVV10, 76 bound states moved by 0.06 eV on average (5% of the binding), and three were lower by 0.2 to 0.9 eV. 126 reactions' tops moved by 0.15 eV (13% of their mean distance from the gas's level): 12 were lower by 0.2 to 1.3 eV, and 14 higher by 0.2 to 1.0. So the fastest rate at 250 °C moved over a hundredfold on 17 of 75 faces. Both searches share their potentials and their rules for sites, and can miss the same path. These are calculated steps on ideal slabs, and no forecast of whether or where a film grows, even where the methods agree. A rule that we built on such steps called 22 of 50 published cases of selective deposition rightly (44%), where always saying “no selectivity” gets 25."], "members": [{"member": "AcOH [acetic acid]", "note": "Ru(EtCp)₂ → C₁₄H₁₇Ru* + H*, by C–H scission. Its top is a constrained structure, and no saddle.", "r²SCAN+rVV10": 0.62, "rev-vdW-DF2": 1.01, "optB88-vdW": 0.63}, {"member": "EtOH [ethanol]", "note": "Ru(EtCp)₂ → C₁₄H₁₇Ru* + H*, by C–H scission. Its top is a constrained structure, and no saddle. Somewhere on its path other bonds changed too, or an inhibitor was pushed up.", "r²SCAN+rVV10": 0.64, "rev-vdW-DF2": 0.81, "optB88-vdW": 0.49}, {"member": "Hacac [acetylacetone (enol)]", "note": "Ru(EtCp)₂ → C₁₄H₁₇Ru* + H*, by C–H scission. Somewhere on its path other bonds changed too, or an inhibitor was pushed up.", "r²SCAN+rVV10": 0.62, "rev-vdW-DF2": 1.1, "optB88-vdW": 0.71}, {"member": "SiMe₂(NMe₂)₂ [bis(dimethylamino)dimethylsilane]", "note": "O–H* + Ru(EtCp)₂ → O–Ru(EtCp)* + EtCpH. Somewhere on its path other bonds changed too, or an inhibitor was pushed up.", "r²SCAN+rVV10": 0.63, "rev-vdW-DF2": 0.87, "optB88-vdW": 0.38}]}]}